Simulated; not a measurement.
{"formula": "NaLa3SiS7", "space_group": "P6_3", "property": "Bader charges", "method": {"name": "r²SCAN, with Bader's analysis of the density", "program": "our DFT code", "known_error": "In our tests on over 100 crystals, our DFT code's and VASP's mean charges of an element differed by 0.01 e in the median, and by about 0.3 e at most, in perchlorates, where our DFT code's match a calculation with all the electrons."}, "notes": ["Sites are numbered by element in the order of the structure's list, and are given only where an element's atoms differ by 0.05 e or more.", "A Bader charge is not an oxidation state: in a salt it's usually smaller, and in an alloy it also counts how the atoms share the space.", "Our own script averages the atoms' charges, and gives any maximum of the density on a bond between two like atoms of a non-metal or metalloid to those atoms.", "The remaining notes are on the crystal's structure and ground state.", "The gap in r²SCAN is typically 20 to 30% too narrow, by our tests."], "structure": {"cell": {"a": 10.471, "c": 5.823}, "sites": [["Na", "2a", 0, 0, 0], ["La", "6c", 0.1217, 0.3603, 0.2373], ["Si", "2b", "1/3", "2/3", 0.6496], ["S", "2b", "1/3", "2/3", 0.0107], ["S", "6c", 0.0838, 0.2538, 0.751], ["S", "6c", 0.1191, 0.5943, 0.5089]], "relaxed_in": "r²SCAN", "starting_structure": "a guess, made by putting other elements into another crystal's structure, and relaxing or resizing it with learned potentials"}, "values": {"mean_charges_e": {"Na": 0.82, "La": 1.96, "Si": 2.71, "S": -1.34}, "charges_of_unlike_sites_e": {"S1": -1.39, "S2": -1.33, "S3": -1.34}, "mean_basin_volumes_Å3": {"Na": 7.8, "La": 21.1, "Si": 5.5, "S": 28.6}}, "ground_state": {"method": "r²SCAN", "program": "our DFT code", "energy_above_hull_meV_per_atom": 0, "magnetic_order": "none"}, "run_times": {"this_property": ["Our DFT code, r²SCAN single point with Bader charges (24 atoms, 112 k-points): 63 s on 16 vCPUs (Intel Xeon)."]}}